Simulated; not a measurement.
{"material": "amorphous Al₆₃Si₃₇ oxynitride with 20% N", "family": "silicate, aluminate and oxynitride glasses", "design": {"Al": 63, "Mg": 0, "Sr": 0, "La": 0, "Y": 0, "Sc": 0, "Ta": 0, "Ti": 0, "nitrogen": 20}, "nominal_atomic_percent": {"Al": 24.88, "Si": 14.61, "O": 48.4, "N": 12.1}, "method": "One small cell of this glass, which a learned potential quenched from the melt. r²SCAN in the DFT code relaxed the atoms without spin, in a cell whose volume the potential had set, and HSE06 was run on the result. A gap lies between a cell's highest filled and lowest empty levels at Γ, so tail and defect states count. The formation energy is from the elements' crystals and O₂ and N₂ molecules, with no correction. The quench is many orders of magnitude faster than any real melt's, and the glass has no hydrogen or pores, so a deposited film may be denser or lighter. This composition may crystallise, unmix or lose nitrogen when it is really melted.", "check_against_measurements": "None of these values has been checked against measurements.", "atoms_in_the_cell": {"Al": 19, "N": 9, "O": 37, "Si": 11}, "shows_crystalline_order": false, "formation_energy_ev_per_atom": -2.593, "r2scan_gap_ev": 3.252, "hse06_gap_ev": 4.176, "relaxation": {"converged": true, "steps": 6, "energy_change_ev": -0.068, "largest_force_left_ev_per_angstrom": 0.021}, "structure_from_the_learned_potential": {"cubic_cell_side_angstrom": 9.698, "positions_angstrom": {"Al": [[0.705, 3.591, 9.603], [3.851, 3.895, 9.41], [6.117, 6.799, 4.842], [3.322, 4.802, 5.231], [0.953, 0.852, 0.561], [4.834, 2.725, 3.776], [3.526, 9.617, 8.143], [4.323, 5.489, 2.61], [1.04, 7.995, 8.365], [1.743, 5.273, 7.611], [2.071, 2.898, 2.914], [8.356, 1.673, 7.836], [5.54, 2.119, 6.261], [8.813, 6.109, 1.427], [3.741, 1.227, 1.18], [5.165, 9.339, 4.947], [2.276, 7.971, 5.638], [7.383, 1.604, 3.618], [5.435, 8.142, 0.937]], "N": [[7.498, 9.522, 8.166], [0.142, 9.075, 9.546], [1.619, 0.043, 2.388], [5.789, 1.277, 4.485], [2.089, 6.645, 8.987], [4.796, 0.471, 6.88], [8.616, 0.263, 3.444], [8.178, 6.867, 9.551], [6.809, 2.65, 7.482]], "O": [[1.863, 3.868, 6.149], [4.572, 2.463, 0.351], [2.504, 6.235, 6.103], [7.145, 8.857, 1.235], [4.488, 3.371, 5.423], [7.517, 5.844, 4.743], [0.001, 4.268, 4.54], [9.514, 2.069, 9.196], [5.461, 4.006, 2.584], [3.365, 4.992, 1.082], [4.634, 5.947, 4.4], [7.46, 3.173, 4.393], [7.141, 2.161, 1.959], [5.007, 8.577, 8.888], [3.57, 1.955, 2.809], [0.705, 5.275, 1.191], [2.867, 4.37, 3.531], [4.206, 9.222, 1.759], [2.271, 8.769, 7.247], [6.424, 8.283, 3.784], [9.439, 2.115, 6.454], [3.533, 8.597, 4.29], [2.561, 7.1, 2.175], [4.908, 4.548, 8.204], [9.613, 7.061, 7.279], [5.866, 8.018, 6.197], [5.321, 6.648, 1.724], [2.674, 0.639, 9.52], [2.242, 3.865, 8.721], [7.295, 5.381, 7.506], [1.093, 1.973, 4.222], [0.002, 4.756, 8.304], [8.744, 7.324, 2.649], [8.005, 4.705, 2.372], [1.328, 2.59, 1.345], [0.997, 8.849, 4.849], [6.962, 4.16, 0.133]], "Si": [[8.642, 6.039, 8.12], [7.789, 8.585, 2.849], [6.472, 4.125, 8.213], [0.609, 3.046, 5.498], [6.801, 3.678, 1.649], [5.984, 9.066, 7.551], [8.234, 8.619, 9.474], [0.605, 0.257, 3.75], [2.888, 8.657, 2.674], [8.163, 4.562, 4.1], [2.146, 6.102, 0.846]]}}, "structure_relaxed_by_dft": {"cubic_cell_side_angstrom": 9.698, "positions_angstrom": {"Al": [[0.715, 3.58, 9.582], [3.862, 3.893, 9.407], [6.114, 6.796, 4.843], [3.303, 4.81, 5.219], [0.946, 0.858, 0.543], [4.834, 2.721, 3.776], [3.522, 9.628, 8.14], [4.335, 5.479, 2.605], [1.043, 7.993, 8.395], [1.742, 5.293, 7.629], [2.067, 2.906, 2.9], [8.346, 1.675, 7.835], [5.554, 2.131, 6.25], [8.814, 6.099, 1.435], [3.731, 1.241, 1.179], [5.148, 9.341, 4.959], [2.24, 7.982, 5.655], [7.384, 1.61, 3.613], [5.432, 8.129, 0.939]], "N": [[7.495, 9.503, 8.17], [0.138, 9.064, 9.582], [1.622, 0.05, 2.385], [5.785, 1.27, 4.476], [2.096, 6.64, 8.988], [4.799, 0.478, 6.876], [8.613, 0.258, 3.434], [8.211, 6.857, 9.556], [6.812, 2.658, 7.476]], "O": [[1.874, 3.858, 6.144], [4.571, 2.449, 0.323], [2.506, 6.244, 6.102], [7.144, 8.838, 1.238], [4.486, 3.377, 5.414], [7.501, 5.827, 4.748], [9.685, 4.285, 4.575], [9.508, 2.067, 9.193], [5.467, 3.994, 2.583], [3.379, 4.998, 1.078], [4.631, 5.942, 4.39], [7.453, 3.162, 4.406], [7.164, 2.149, 1.943], [4.995, 8.577, 8.889], [3.567, 1.971, 2.801], [0.716, 5.277, 1.204], [2.858, 4.375, 3.525], [4.211, 9.231, 1.755], [2.26, 8.782, 7.256], [6.433, 8.277, 3.787], [9.433, 2.116, 6.445], [3.518, 8.596, 4.29], [2.564, 7.121, 2.15], [4.915, 4.553, 8.195], [9.637, 7.054, 7.284], [5.855, 8.018, 6.199], [5.328, 6.647, 1.736], [2.672, 0.645, 9.52], [2.254, 3.869, 8.718], [7.312, 5.387, 7.51], [1.073, 1.983, 4.203], [0.011, 4.757, 8.316], [8.756, 7.317, 2.66], [8.012, 4.69, 2.377], [1.329, 2.59, 1.334], [0.977, 8.881, 4.871], [6.949, 4.158, 0.13]], "Si": [[8.663, 6.039, 8.121], [7.794, 8.571, 2.853], [6.478, 4.131, 8.202], [0.607, 3.047, 5.503], [6.804, 3.663, 1.645], [5.97, 9.067, 7.565], [8.235, 8.603, 9.48], [0.603, 0.264, 3.744], [2.892, 8.664, 2.666], [8.156, 4.547, 4.111], [2.151, 6.1, 0.847]]}}, "run_times": ["a learned potential's quench at 7 K/ps in LAMMPS, 4 melts to a run, 4 runs (400 atoms): 3,521 to 3,557 s each on 4 vCPUs (Intel Xeon).", "a learned potential's quench of 6 small cells in LAMMPS (81 atoms): 192 s on 4 vCPUs (AMD EPYC).", "r²SCAN relaxation, 6 runs (76 to 81 atoms): 13 to 38 s each on 16 vCPUs (AMD EPYC).", "r²SCAN single point, 6 runs (76 to 81 atoms): 5 to 15 s each on 16 vCPUs (AMD EPYC, Intel Xeon).", "HSE06 single point, 6 runs (76 to 81 atoms): 10 to 26 s each on 16 vCPUs (AMD EPYC, Intel Xeon)."]}